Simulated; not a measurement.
{"series": "Ordered monolayers: R = benzyl; Si–H* + R–CH=CH₂ → Si–CH₂CH₂R*", "what_changes": "the face", "about": "These values are gathered from the members' own records, and the series may have further members that aren't given here. A pair of members is compared in the methods that have both. The methods disagree on it if two put it in opposite orders, each by more than any stated margin, and it's otherwise too close to tell if one is within that margin. Signs are counted likewise. A percentage is null where the mean size is within the margin. Agreement between methods doesn't show that they're right.", "quantities": [{"quantity": "the energy of the equation, per molecule, in eV", "methods_and_checks": ["Plane-wave PAW DFT in VASP 6.6.1, at 0 K with no vibrations. rev-vdW-DF2 relaxed the structures, and r²SCAN+rVV10, optB88-vdW and BEEF-vdW are single points on those. Each member's value is that of its density nearest to close packing, of up to three, leaving out any so crowded that a sparser layer is over 0.1 eV lower per molecule and lower even per area, and if possible any with an unbound molecule. Its note gives that density, which also moves its values. These calculations missed our marks against measured monolayers, as their changes of work function are off by 69 to 87%, mostly too negative, and their energies are unchecked. A second, harder search of 55 random layers found a packing over 0.1 eV lower for 3 of them, by up to 0.3 eV (16%). It moved their changes of work function, which depend strongly on the packing, by about 0.14 eV (12%) on average, and by up to 1.6 eV."], "members": [{"member": "Si(100)-(2×1), with one H on each dimer atom", "note": "At 3.38 molecules per nm².", "rev-vdW-DF2": -1.82, "r²SCAN+rVV10": -1.9, "optB88-vdW": -1.97, "BEEF-vdW": -1.6}, {"member": "Si(111), with one H on each top Si atom", "note": "At 3.91 molecules per nm².", "rev-vdW-DF2": -1.82, "r²SCAN+rVV10": -1.91, "optB88-vdW": -1.99, "BEEF-vdW": -1.44}], "agreement": {"margin": 0.1, "all methods": {"on_each_member's_sign": {"agree": 2, "disagree": 0}, "on_each_pair's_order": {"agree": 0, "disagree": 0, "too_close_to_tell": 1}}, "r²SCAN+rVV10 against rev-vdW-DF2": {"on_each_member's_sign": {"agree": 2, "disagree": 0}, "on_each_pair's_order": {"agree": 0, "disagree": 0, "too_close_to_tell": 1}, "mean_difference": -0.085, "mean_absolute_difference_as_percent_of_the_mean_size": 4.7, "mean_absolute_difference_in_changes_between_members_as_percent_of_their_mean_size": null}, "optB88-vdW against rev-vdW-DF2": {"on_each_member's_sign": {"agree": 2, "disagree": 0}, "on_each_pair's_order": {"agree": 0, "disagree": 0, "too_close_to_tell": 1}, "mean_difference": -0.16, "mean_absolute_difference_as_percent_of_the_mean_size": 8.8, "mean_absolute_difference_in_changes_between_members_as_percent_of_their_mean_size": null}, "BEEF-vdW against rev-vdW-DF2": {"on_each_member's_sign": {"agree": 2, "disagree": 0}, "on_each_pair's_order": {"agree": 0, "disagree": 0, "too_close_to_tell": 1}, "mean_difference": 0.3, "mean_absolute_difference_as_percent_of_the_mean_size": 16.5, "mean_absolute_difference_in_changes_between_members_as_percent_of_their_mean_size": null}}}, {"quantity": "the change of work function, in eV", "methods_and_checks": ["Plane-wave PAW DFT in VASP 6.6.1, at 0 K with no vibrations. rev-vdW-DF2 relaxed the structures, and r²SCAN+rVV10, optB88-vdW and BEEF-vdW are single points on those. Each member's value is that of its density nearest to close packing, of up to three, leaving out any so crowded that a sparser layer is over 0.1 eV lower per molecule and lower even per area, and if possible any with an unbound molecule. Its note gives that density, which also moves its values. These calculations missed our marks against measured monolayers, as their changes of work function are off by 69 to 87%, mostly too negative, and their energies are unchecked. A second, harder search of 55 random layers found a packing over 0.1 eV lower for 3 of them, by up to 0.3 eV (16%). It moved their changes of work function, which depend strongly on the packing, by about 0.14 eV (12%) on average, and by up to 1.6 eV."], "members": [{"member": "Si(100)-(2×1), with one H on each dimer atom", "note": "At 3.38 molecules per nm².", "rev-vdW-DF2": -0.55, "r²SCAN+rVV10": -0.55, "optB88-vdW": -0.55, "BEEF-vdW": -0.54}, {"member": "Si(111), with one H on each top Si atom", "note": "At 3.91 molecules per nm².", "rev-vdW-DF2": -0.65, "r²SCAN+rVV10": -0.64, "optB88-vdW": -0.65, "BEEF-vdW": -0.63}], "agreement": {"margin": 0.3, "all methods": {"on_each_member's_sign": {"agree": 2, "disagree": 0}, "on_each_pair's_order": {"agree": 0, "disagree": 0, "too_close_to_tell": 1}}, "r²SCAN+rVV10 against rev-vdW-DF2": {"on_each_member's_sign": {"agree": 2, "disagree": 0}, "on_each_pair's_order": {"agree": 0, "disagree": 0, "too_close_to_tell": 1}, "mean_difference": 0.005, "mean_absolute_difference_as_percent_of_the_mean_size": 0.8, "mean_absolute_difference_in_changes_between_members_as_percent_of_their_mean_size": null}, "optB88-vdW against rev-vdW-DF2": {"on_each_member's_sign": {"agree": 2, "disagree": 0}, "on_each_pair's_order": {"agree": 0, "disagree": 0, "too_close_to_tell": 1}, "mean_difference": 0.0, "mean_absolute_difference_as_percent_of_the_mean_size": 0.0, "mean_absolute_difference_in_changes_between_members_as_percent_of_their_mean_size": null}, "BEEF-vdW against rev-vdW-DF2": {"on_each_member's_sign": {"agree": 2, "disagree": 0}, "on_each_pair's_order": {"agree": 0, "disagree": 0, "too_close_to_tell": 1}, "mean_difference": 0.015, "mean_absolute_difference_as_percent_of_the_mean_size": 2.5, "mean_absolute_difference_in_changes_between_members_as_percent_of_their_mean_size": null}}}]}